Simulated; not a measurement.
{"material": "amorphous Al₅₉Si₄₁ oxynitride with 24% N", "family": "silicate, aluminate and oxynitride glasses", "design": {"Al": 59, "Mg": 0, "Sr": 0, "La": 0, "Y": 0, "Sc": 0, "Ta": 0, "Ti": 0, "nitrogen": 24}, "nominal_atomic_percent": {"Al": 23.39, "Si": 16.25, "O": 45.87, "N": 14.48}, "method": "One small cell of this glass, which a learned potential quenched from the melt. r²SCAN in the DFT code relaxed the atoms without spin, in a cell whose volume the potential had set, and HSE06 was run on the result. A gap lies between a cell's highest filled and lowest empty levels at Γ, so tail and defect states count. The formation energy is from the elements' crystals and O₂ and N₂ molecules, with no correction. The quench is many orders of magnitude faster than any real melt's, and the glass has no hydrogen or pores, so a deposited film may be denser or lighter. This composition may crystallise, unmix or lose nitrogen when it is really melted.", "check_against_measurements": "None of these values has been checked against measurements.", "atoms_in_the_cell": {"Al": 18, "N": 12, "O": 35, "Si": 13}, "shows_crystalline_order": false, "formation_energy_ev_per_atom": -2.485, "r2scan_gap_ev": 3.098, "hse06_gap_ev": 4.018, "relaxation": {"converged": true, "steps": 8, "energy_change_ev": -0.113, "largest_force_left_ev_per_angstrom": 0.037}, "structure_from_the_learned_potential": {"cubic_cell_side_angstrom": 9.79, "positions_angstrom": {"Al": [[5.947, 5.753, 1.306], [7.288, 2.807, 2.004], [8.395, 9.639, 8.209], [8.455, 5.873, 8.428], [0.172, 4.091, 3.826], [8.761, 1.723, 6.15], [2.105, 6.937, 3.941], [7.601, 6.044, 5.209], [4.021, 7.892, 9.657], [5.578, 3.953, 3.912], [3.148, 2.595, 3.297], [1.11, 8.182, 8.765], [2.864, 4.88, 5.423], [1.815, 8.772, 1.962], [6.312, 0.19, 0.659], [0.921, 6.028, 0.702], [3.893, 2.061, 0.129], [5.894, 4.962, 6.927]], "N": [[9.556, 7.087, 9.402], [9.376, 4.33, 8.207], [7.656, 3.005, 0.197], [7.661, 1.371, 7.579], [7.451, 8.932, 9.583], [5.424, 9.551, 3.786], [0.596, 1.932, 7.225], [0.572, 2.335, 0.311], [8.17, 0.54, 4.759], [3.202, 8.422, 3.231], [1.058, 7.041, 2.304], [3.86, 3.955, 4.246]], "O": [[4.575, 6.184, 0.211], [2.966, 1.223, 4.336], [3.172, 6.705, 5.453], [1.766, 7.882, 7.23], [1.467, 5.296, 4.306], [6.141, 3.515, 7.74], [1.44, 2.997, 2.948], [3.715, 9.154, 5.897], [4.935, 8.876, 1.096], [8.837, 8.657, 6.826], [2.361, 8.366, 0.301], [2.207, 5.771, 9.33], [1.927, 4.297, 6.751], [7.408, 5.999, 7.026], [6.256, 4.301, 2.257], [8.955, 2.746, 2.711], [4.265, 7.907, 7.972], [8.266, 7.677, 2.104], [7.454, 7.68, 4.767], [7.276, 6.18, 0.149], [9.649, 4.722, 1.099], [5.558, 6.882, 2.595], [4.265, 5.352, 7.448], [2.721, 1.174, 8.969], [0.324, 9.743, 8.888], [3.845, 1.936, 1.843], [3.918, 3.718, 9.526], [9.384, 3.44, 5.485], [5.58, 1.462, 9.433], [6.49, 2.429, 3.898], [6.248, 4.964, 5.17], [0.082, 8.035, 4.395], [0.862, 0.427, 2.187], [7.046, 0.938, 2.092], [8.774, 5.613, 3.833]], "Si": [[6.822, 2.379, 8.621], [6.791, 0.819, 3.769], [3.266, 7.85, 6.704], [0.517, 3.598, 6.966], [9.243, 3.591, 9.754], [8.567, 8.747, 5.255], [4.892, 8.318, 2.705], [3.793, 9.686, 4.405], [9.342, 7.053, 3.143], [8.148, 7.604, 0.471], [3.66, 5.16, 8.971], [1.139, 1.401, 8.74], [0.517, 1.99, 1.996]]}}, "structure_relaxed_by_dft": {"cubic_cell_side_angstrom": 9.79, "positions_angstrom": {"Al": [[5.948, 5.752, 1.292], [7.284, 2.809, 2.026], [8.378, 9.658, 8.207], [8.463, 5.844, 8.438], [0.181, 4.068, 3.838], [8.776, 1.729, 6.177], [2.192, 6.864, 3.887], [7.593, 6.057, 5.209], [4.031, 7.866, 9.628], [5.564, 3.979, 3.905], [3.164, 2.597, 3.276], [1.108, 8.191, 8.738], [2.883, 4.858, 5.451], [1.812, 8.776, 1.95], [6.303, 0.196, 0.645], [0.927, 6.019, 0.679], [3.891, 2.041, 0.117], [5.904, 4.973, 6.939]], "N": [[9.56, 7.089, 9.389], [9.392, 4.311, 8.247], [7.657, 3.016, 0.238], [7.671, 1.407, 7.602], [7.452, 8.936, 9.583], [5.396, 9.569, 3.761], [0.621, 1.927, 7.228], [0.58, 2.326, 0.32], [8.119, 0.56, 4.78], [3.202, 8.414, 3.223], [1.079, 7.02, 2.308], [3.853, 3.97, 4.226]], "O": [[4.581, 6.153, 0.181], [2.966, 1.236, 4.326], [3.203, 6.698, 5.434], [1.776, 7.855, 7.22], [1.474, 5.287, 4.31], [6.173, 3.587, 7.826], [1.446, 2.987, 2.957], [3.692, 9.168, 5.887], [4.934, 8.865, 1.073], [8.857, 8.714, 6.811], [2.367, 8.333, 0.294], [2.209, 5.757, 9.315], [1.912, 4.329, 6.763], [7.435, 6.003, 7.028], [6.262, 4.321, 2.262], [8.96, 2.738, 2.726], [4.284, 7.895, 7.947], [8.278, 7.651, 2.099], [7.369, 7.704, 4.836], [7.283, 6.189, 0.148], [9.658, 4.728, 1.128], [5.534, 6.881, 2.584], [4.25, 5.333, 7.416], [2.718, 1.125, 8.988], [0.314, 9.742, 8.897], [3.855, 1.94, 1.828], [3.856, 3.688, 9.487], [9.389, 3.452, 5.512], [5.593, 1.48, 9.439], [6.457, 2.439, 3.86], [6.257, 4.957, 5.181], [0.01, 8.074, 4.38], [0.869, 0.419, 2.198], [7.037, 0.927, 2.089], [8.78, 5.634, 3.853]], "Si": [[6.836, 2.402, 8.647], [6.773, 0.832, 3.763], [3.275, 7.847, 6.685], [0.531, 3.592, 6.994], [9.249, 3.582, 0.002], [8.509, 8.765, 5.253], [4.883, 8.33, 2.687], [3.771, 9.695, 4.394], [9.366, 7.062, 3.146], [8.159, 7.611, 0.466], [3.646, 5.129, 8.938], [1.147, 1.387, 8.749], [0.53, 1.984, 2.0]]}}, "run_times": ["a learned potential's quench at 7 K/ps in LAMMPS, 4 melts to a run, 4 runs (401 atoms): 4,777 to 6,137 s each on 4 vCPUs (AMD EPYC).", "a learned potential's quench of 6 small cells in LAMMPS (83 atoms): 345 s on 4 vCPUs (AMD EPYC).", "r²SCAN relaxation, 6 runs (78 to 83 atoms): 15 to 49 s each on 16 vCPUs (AMD EPYC).", "r²SCAN single point, 6 runs (78 to 83 atoms): 5 to 12 s each on 16 vCPUs (AMD EPYC, Intel Xeon).", "HSE06 single point, 6 runs (78 to 83 atoms): 12 to 23 s each on 16 vCPUs (AMD EPYC)."]}